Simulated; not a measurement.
{"subject": "Diffusion of H along the Σ5 (210)[001] symmetric tilt boundary of Ir (fcc)", "series": ["Solutes and the host's own atoms diffusing along the Σ5 (210)[001] symmetric tilt boundary of Ir (fcc), in which the moving element changes", "Diffusion of H along grain boundaries of Ir (fcc), in which the boundary changes", "Diffusion of H along the Σ5 (210)[001] symmetric tilt boundary of metals, in which the host changes"], "method": "Plane-wave PAW r²SCAN, at a cutoff of 570 eV, with no spin–orbit coupling, zero-point energy, tunnelling or entropy. The periodic cell has 150 sites and one defect, 8.6 Å from its images. Its size is fixed, as are the atoms at its second boundary, 13.3 Å away. The perfect crystal's cell has 108 sites, and meshes that are about as dense. A learned potential proposed the defect's forms and the hops between them, some of several atoms at once, within about 4.5 Å of the boundary. An optimiser of ours then relaxed on r²SCAN's forces the forms that might be lowest, and the forms and saddles of the lowest routes, aiming at 0.03 eV/Å, on 5 k-points and with a Gaussian smearing of 0.25 eV. Those runs had no spin. Hops in which atoms pass from site to site in a ring round the cell were left out. Each relaxed hop was traced from end to end, in steps that move no atom by more than about 0.7 Å, so a short one may have no points but its ends and its top. No frequencies were calculated. Each energy is a single point on 25 k-points, with a search for lower electronic states, extrapolated from a smearing of 0.15 eV. There the program solves a few k-points and interpolates to the rest, and the search's trials take a coarser mesh. The other methods are such single points on r²SCAN's deciding structures, on 25 k-points, scaled to their own volume of Ir: PBEsol (480 eV, lengths × 0.9959) and RPBE (480 eV, lengths × 1.011). Lengths, charges and moments are r²SCAN's. A route is a chain of hops that carries H on without end, at least partly along the named direction, and its migration barrier is its highest point over that defect's lowest form. Each activation energy counts from the lowest state in its own cell, so where the boundary binds the mover it can have a higher one than the crystal and still carry more. An activation energy adds the cost of forming that defect from the lowest state of H in the same cell, with the host's atoms taken from or given to the perfect crystal. H was made to travel only as an interstitial.", "known_errors": "In random cases without a gap, a second search, twice as hard and on another potential, changed the easiest direction's value by 0.03 eV on average (2% of the mean value), and by over 0.1 eV in 4 of 32, and the other direction's by 0.02 eV on average (1% of the mean value), and by over 0.1 eV in 3 of 32. In tests, mostly of metals' grain boundaries, a new search in a cell of about twice the area changed the easiest direction's value by 0.15 eV on average (8% of the mean value), and by over 0.1 eV in 7 of 12, and the other direction's by 0.13 eV on average (6% of the mean value), and by over 0.1 eV in 3 of 11. One ordered boundary or interface at 0 K isn't a real one, which is more disordered and has many routes.", "lab_check": "This sort missed its lab check, of activation energies in metals. Differences between guests in one metal were off by 0.41 eV, or 148% of their measured size. Differences between metals' self-diffusion were off by 0.50 eV, or 54% of their measured size. Most guests' measurements are of the triple product, which includes segregation, and were compared with the route's top over the guest in the perfect crystal. The median of three of our higher-energy boundaries stood for a polycrystal. Each was taken in its easiest direction, though a real polycrystal needs the harder ones too.", "clean_boundary": {"method": "r²SCAN", "crystal": "fcc", "sigma": 5, "disorientation_deg": 36.87, "energy_J_m2": 1.634, "excess_volume_A": 0.4, "work_of_separation_J_m2": 5.07, "roomiest_hole_radius_A": 2.25, "roomiest_hole_radius_in_the_bulk_A": 1.92, "repeat_in_coincidence_cells": 1, "found_by": "A search of 5,099 trials on interatomic potentials, ranked by the learned PET-MAD, varied the grains' slide, the boundary's number of atoms and its repeat, at the crystal's composition. r²SCAN relaxed the lowest candidates, and this is the lowest of those that ended soundly, or the simplest that ties with it."}, "in_the_perfect_crystal": [{"defect": "H on a site", "searched": {"PET-MAD": {"starts": 5, "forms": 1}, "r²SCAN": {"forms": 1}}, "forms": [{"form": "A", "H": {"neighbours_A": {"Ir": [1.84, 1.84, 1.84]}, "next_atom_beyond_those_A": 2.98, "Voronoi_volume_A3": 12.5, "from_the_nearest_Ir_site_A": 1.27, "Bader_charge_e": -0.08}, "over_the_lowest_form_eV": {"r²SCAN": 0.0}}], "lowest_form_over_the_lowest_state_of_H_here_eV": {"r²SCAN": 0.68, "PBEsol": 0.99, "RPBE": 0.7}}, {"defect": "H as an interstitial", "searched": {"PET-MAD": {"starts": 23, "forms": 2, "paths": 8}, "r²SCAN": {"forms": 2, "paths": 1}}, "forms": [{"form": "A", "H": {"neighbours_A": {"Ir": [1.95, 1.96, 1.96, 1.98, 1.98, 1.98]}, "next_atom_beyond_those_A": 3.32, "Voronoi_volume_A3": 7.6, "Bader_charge_e": -0.02}, "over_the_lowest_form_eV": {"r²SCAN": 0.0}}, {"form": "B", "H": {"neighbours_A": {"Ir": [1.77, 1.77, 1.77, 1.77]}, "next_atom_beyond_those_A": 3.19, "Voronoi_volume_A3": 8.7, "Bader_charge_e": -0.19}, "over_the_lowest_form_eV": {"r²SCAN": 0.16}}], "lowest_form_over_the_lowest_state_of_H_here_eV": {"r²SCAN": 0.0, "PBEsol": 0.0, "RPBE": 0.0}, "main_hops": [{"hop": 1, "between_forms": ["A", "B"], "atoms_that_move_A": [["H", 1.65]], "H_at_the_top": {"neighbours_A": {"Ir": [1.69, 1.7, 1.7]}, "next_atom_beyond_those_A": 2.22, "Voronoi_volume_A3": 8.5, "Bader_charge_e": -0.14}, "top_over_its_two_ends_eV": {"r²SCAN": [0.3, 0.14]}, "top_over_the_lowest_form_eV": {"r²SCAN": 0.3}}], "lowest_route_in_any_direction": {"hops_in_a_repeat": 2, "repeat_A": 2.72, "highest_hop": 1, "migration_barrier_eV": {"r²SCAN": 0.3, "PBEsol": 0.43, "RPBE": 0.31}}}], "at_the_boundary": [{"defect": "H on a site", "searched": {"PET-MAD": {"starts": 26, "forms": 12}, "r²SCAN": {"forms": 6}}, "forms": [{"form": "A", "H": {"height_A": 0.5, "neighbours_A": {"Ir": [1.74, 1.77]}, "next_atom_beyond_those_A": 2.49, "Voronoi_volume_A3": 14.1, "from_the_nearest_Ir_site_A": 1.15, "Bader_charge_e": -0.06}, "over_the_lowest_form_eV": {"r²SCAN": 0.0}}, {"form": "B", "H": {"height_A": 0.42, "neighbours_A": {"Ir": [1.74, 1.75]}, "next_atom_beyond_those_A": 2.57, "Voronoi_volume_A3": 13.8, "from_the_nearest_Ir_site_A": 1.27, "Bader_charge_e": -0.08}, "over_the_lowest_form_eV": {"r²SCAN": 0.03}}], "lowest_form_over_the_lowest_state_of_H_here_eV": {"r²SCAN": 0.92, "PBEsol": 1.09, "RPBE": 0.86}}, {"defect": "H as an interstitial", "searched": {"PET-MAD": {"starts": 70, "forms": 16, "paths": 97}, "r²SCAN": {"forms": 2, "paths": 4, "further_tops_looked_at": 16}}, "forms": [{"form": "A", "H": {"height_A": 0.04, "neighbours_A": {"Ir": [1.8, 1.91, 1.92]}, "next_atom_beyond_those_A": 2.41, "Voronoi_volume_A3": 10.5, "Bader_charge_e": -0.04}, "over_the_lowest_form_eV": {"r²SCAN": 0.0}}, {"form": "B", "H": {"height_A": 0.04, "neighbours_A": {"Ir": [1.71, 1.89, 1.9]}, "next_atom_beyond_those_A": 2.75, "Voronoi_volume_A3": 10.6, "Bader_charge_e": -0.07}, "over_the_lowest_form_eV": {"r²SCAN": 0.23}}], "lowest_form_over_the_lowest_state_of_H_here_eV": {"r²SCAN": 0.0, "PBEsol": 0.0, "RPBE": 0.0}, "main_hops": [{"hop": 1, "between_forms": ["A", "A"], "atoms_that_move_A": [["H", 0.65]], "H_at_the_top": {"height_A": 0.04, "neighbours_A": {"Ir": [1.87, 1.89, 2.09, 2.09]}, "next_atom_beyond_those_A": 2.75, "Voronoi_volume_A3": 10.5, "Bader_charge_e": -0.02}, "top_over_its_two_ends_eV": {"r²SCAN": [0.02, 0.02]}, "top_over_the_lowest_form_eV": {"r²SCAN": 0.02}}, {"hop": 2, "between_forms": ["B", "A"], "atoms_that_move_A": [["H", 2.18]], "H_at_the_top": {"height_A": 0.76, "neighbours_A": {"Ir": [1.85, 1.98, 2.02, 2.17, 2.33]}, "next_atom_beyond_those_A": 2.65, "Voronoi_volume_A3": 10.1, "Bader_charge_e": -0.01}, "top_over_its_two_ends_eV": {"r²SCAN": [0.13, 0.36]}, "top_over_the_lowest_form_eV": {"r²SCAN": 0.36}}, {"hop": 3, "between_forms": ["A", "A"], "atoms_that_move_A": [["H", 3.2]], "H_at_the_top": {"height_A": 1.3, "neighbours_A": {"Ir": [1.74, 1.86, 2.03, 2.04]}, "next_atom_beyond_those_A": 2.29, "Voronoi_volume_A3": 8.9, "Bader_charge_e": -0.09}, "top_over_its_two_ends_eV": {"r²SCAN": [0.49, 0.49]}, "top_over_the_lowest_form_eV": {"r²SCAN": 0.49}}, {"hop": 4, "between_forms": ["A", "B"], "atoms_that_move_A": [["H", 2.53]], "H_at_the_top": {"height_A": 0.04, "neighbours_A": {"Ir": [1.66, 1.8, 1.8]}, "next_atom_beyond_those_A": 2.57, "Voronoi_volume_A3": 10.5, "Bader_charge_e": -0.09}, "top_over_its_two_ends_eV": {"r²SCAN": [0.5, 0.27]}, "top_over_the_lowest_form_eV": {"r²SCAN": 0.5}}], "lowest_route_along_[001]": {"hops_in_a_repeat": 2, "repeat_A": {"[001]": 3.84, "[1-20]": 0.0}, "highest_hop": 3, "migration_barrier_eV": {"r²SCAN": 0.49, "PBEsol": 0.52, "RPBE": 0.45}}, "lowest_route_along_[1-20]": {"hops_in_a_repeat": 2, "repeat_A": {"[001]": 1.92, "[1-20]": 4.3}, "highest_hop": 4, "migration_barrier_eV": {"r²SCAN": 0.5, "PBEsol": 0.6, "RPBE": 0.47}}}], "result": {"in the perfect crystal": {"carried_in_r²SCAN_by": "H as an interstitial", "activation_energy_eV": {"r²SCAN": 0.3, "PBEsol": 0.43, "RPBE": 0.31}}, "along [001]": {"carried_in_r²SCAN_by": "H as an interstitial", "activation_energy_eV": {"r²SCAN": 0.49, "PBEsol": 0.52, "RPBE": 0.45}}, "along [1-20]": {"carried_in_r²SCAN_by": "H as an interstitial", "activation_energy_eV": {"r²SCAN": 0.5, "PBEsol": 0.6, "RPBE": 0.47}}, "segregation_energy_eV_negative_if_bound": {"r²SCAN": -0.9, "PBEsol": -0.88, "RPBE": -0.82}, "easiest_top_over_the_lowest_state_in_the_perfect_crystal_eV": {"r²SCAN": -0.41, "PBEsol": -0.36, "RPBE": -0.37}, "easiest_direction_less_the_perfect_crystal_eV": {"r²SCAN": 0.19, "PBEsol": 0.09, "RPBE": 0.14}, "agreement": "The methods agree on the sign. In r²SCAN, PBEsol and RPBE the activation energy is higher along the boundary. They span 0.10 eV, or 53% of the largest.", "with_the_segregation_energy_counted": {"about": "That difference plus the segregation energy is the change in the activation energy of the flux of H, while it's dilute and in equilibrium with the perfect crystal. A strongly bound one soon fills its sites, and then gains less.", "easiest_direction_less_the_perfect_crystal_eV": {"r²SCAN": -0.71, "PBEsol": -0.79, "RPBE": -0.68}, "agreement": "The methods agree on the sign. In r²SCAN, PBEsol and RPBE that flux has a lower activation energy along the boundary. They span 0.11 eV, or 14% of the largest."}, "log10_rates": {"about": "The common logarithm of (kT/h) exp(−E/kT), per second, with that activation energy as E. The prefactor is assumed, and entropies and correlation are left out, so it may be off by a few powers of ten.", "at_100_C": {"easiest direction": {"r²SCAN": 6.3, "PBEsol": 5.9, "RPBE": 6.8, "spread": 0.9}, "perfect crystal": {"r²SCAN": 8.8, "PBEsol": 7.1, "RPBE": 8.7, "spread": 1.7}}, "at_400_C": {"easiest direction": {"r²SCAN": 9.5, "PBEsol": 9.3, "RPBE": 9.8, "spread": 0.5}, "perfect crystal": {"r²SCAN": 10.9, "PBEsol": 9.9, "RPBE": 10.8, "spread": 1.0}}}}, "structures": {"of": "H as an interstitial, at the boundary, relaxed in r²SCAN", "cell_A": [[9.6125, 4.2988, 0.0], [0.0, 8.5976, 0.0], [0.0, 0.0, 26.6006]], "boundary_at_z_A": 13.3, "symbols": "Ir Ir Ir Ir Ir Ir Ir Ir Ir Ir Ir Ir Ir Ir Ir Ir Ir Ir Ir Ir Ir Ir Ir Ir Ir Ir Ir Ir Ir Ir Ir Ir Ir Ir Ir Ir Ir Ir Ir Ir Ir Ir Ir Ir Ir Ir Ir Ir Ir Ir Ir Ir Ir Ir Ir Ir Ir Ir Ir Ir Ir Ir Ir Ir Ir Ir Ir Ir Ir Ir Ir Ir Ir Ir Ir Ir Ir Ir Ir Ir Ir Ir Ir Ir Ir Ir Ir Ir Ir Ir Ir Ir Ir Ir Ir Ir Ir Ir Ir Ir Ir Ir Ir Ir Ir Ir Ir Ir Ir Ir Ir Ir Ir Ir Ir Ir Ir Ir Ir Ir Ir Ir Ir Ir Ir Ir Ir Ir Ir Ir Ir Ir Ir Ir Ir Ir Ir Ir Ir Ir Ir Ir Ir Ir Ir Ir Ir Ir Ir Ir H", "lowest_form_A": [[3.84, 0.48, 1.17], [3.84, 3.02, 1.84], [3.84, 3.0, 24.7], [3.84, 0.45, 25.37], [1.92, 2.21, 26.58], [5.77, 4.78, 1.17], [5.77, 7.32, 1.84], [5.77, 7.3, 24.7], [5.77, 4.75, 25.37], [3.84, 6.51, 26.58], [7.69, 9.08, 1.17], [7.69, 11.62, 1.84], [7.69, 11.59, 24.7], [7.69, 9.05, 25.37], [5.77, 10.81, 26.58], [9.61, 4.78, 1.17], [9.61, 7.32, 1.84], [9.61, 7.3, 24.7], [9.61, 4.75, 25.37], [7.69, 6.51, 26.58], [11.54, 9.08, 1.17], [11.54, 11.62, 1.84], [11.54, 11.59, 24.7], [11.54, 9.05, 25.37], [9.61, 10.81, 26.58], [1.92, 1.3, 2.75], [1.92, 3.86, 3.64], [3.84, 2.16, 4.45], [1.92, 0.43, 5.32], [1.92, 3.02, 6.23], [3.84, 1.31, 7.01], [3.85, 3.89, 7.91], [1.92, 2.16, 8.78], [3.85, 0.47, 9.6], [3.84, 3.03, 10.48], [1.92, 1.3, 11.4], [1.92, 3.84, 12.06], [3.8, 2.11, 13.27], [1.92, 3.82, 14.48], [1.92, 1.28, 15.14], [3.85, 3.01, 16.06], [3.85, 0.45, 16.94], [1.92, 2.14, 17.76], [3.85, 3.87, 18.63], [3.84, 1.28, 19.53], [1.92, 2.99, 20.31], [1.92, 0.41, 21.22], [3.84, 2.13, 22.09], [1.92, 3.83, 22.9], [1.92, 1.28, 23.79], [3.84, 5.6, 2.75], [3.84, 8.16, 3.64], [5.77, 6.46, 4.45], [3.84, 4.73, 5.32], [3.84, 7.32, 6.23], [5.77, 5.61, 7.0], [5.77, 8.19, 7.91], [3.84, 6.47, 8.78], [5.77, 4.76, 9.59], [5.77, 7.32, 10.49], [3.84, 5.6, 11.4], [3.83, 8.14, 12.07], [5.77, 6.39, 13.27], [3.84, 8.12, 14.47], [3.84, 5.58, 15.14], [5.77, 7.3, 16.05], [5.77, 4.74, 16.95], [3.84, 6.44, 17.76], [5.77, 8.17, 18.63], [5.77, 5.58, 19.54], [3.85, 7.29, 20.31], [3.84, 4.71, 21.22], [5.77, 6.43, 22.09], [3.84, 8.13, 22.9], [3.84, 5.58, 23.79], [5.77, 9.9, 2.75], [5.77, 12.46, 3.64], [7.69, 10.76, 4.45], [5.77, 9.03, 5.32], [5.77, 11.62, 6.22], [7.69, 9.91, 7.0], [7.69, 12.49, 7.91], [5.77, 10.77, 8.77], [7.69, 9.06, 9.59], [7.69, 11.62, 10.48], [5.76, 9.89, 11.39], [5.76, 12.46, 12.07], [7.74, 10.7, 13.27], [5.76, 12.44, 14.47], [5.76, 9.88, 15.16], [7.69, 11.61, 16.06], [7.69, 9.04, 16.94], [5.77, 10.75, 17.77], [7.69, 12.47, 18.63], [7.69, 9.88, 19.53], [5.77, 11.59, 20.32], [5.77, 9.01, 21.22], [7.69, 10.73, 22.09], [5.77, 12.43, 22.9], [5.77, 9.87, 23.79], [7.69, 5.6, 2.75], [7.69, 8.16, 3.64], [9.61, 6.46, 4.45], [7.69, 4.73, 5.32], [7.69, 7.32, 6.23], [9.61, 5.61, 7.01], [9.61, 8.19, 7.91], [7.69, 6.47, 8.78], [9.61, 4.76, 9.59], [9.62, 7.32, 10.48], [7.69, 5.6, 11.4], [7.71, 8.13, 12.06], [9.61, 6.38, 13.27], [7.71, 8.1, 14.48], [7.69, 5.58, 15.14], [9.62, 7.3, 16.06], [9.61, 4.74, 16.95], [7.69, 6.44, 17.76], [9.61, 8.17, 18.63], [9.61, 5.58, 19.53], [7.69, 7.29, 20.31], [7.69, 4.71, 21.22], [9.61, 6.43, 22.09], [7.69, 8.13, 22.9], [7.69, 5.58, 23.79], [9.61, 9.9, 2.75], [9.61, 12.46, 3.64], [11.54, 10.76, 4.45], [9.61, 9.03, 5.32], [9.61, 11.61, 6.23], [11.53, 9.91, 7.01], [11.54, 12.49, 7.91], [9.61, 10.76, 8.78], [11.54, 9.06, 9.59], [11.53, 11.62, 10.48], [9.62, 9.9, 11.39], [9.61, 12.44, 12.06], [11.53, 10.68, 13.27], [9.61, 12.42, 14.48], [9.62, 9.88, 15.15], [11.53, 11.6, 16.06], [11.54, 9.04, 16.95], [9.61, 10.74, 17.76], [11.54, 12.47, 18.63], [11.53, 9.88, 19.53], [9.61, 11.59, 20.31], [9.61, 9.01, 21.22], [11.54, 10.73, 22.09], [9.61, 12.43, 22.9], [9.61, 9.87, 23.79], [6.09, 9.96, 13.26]], "top_of_the_easiest_route_A": [[3.84, 0.48, 1.17], [3.84, 3.02, 1.84], [3.84, 3.0, 24.7], [3.84, 0.45, 25.37], [1.92, 2.21, 26.58], [5.77, 4.78, 1.17], [5.77, 7.32, 1.84], [5.77, 7.3, 24.7], [5.77, 4.75, 25.37], [3.84, 6.51, 26.58], [7.69, 9.08, 1.17], [7.69, 11.62, 1.84], [7.69, 11.59, 24.7], [7.69, 9.05, 25.37], [5.77, 10.81, 26.58], [9.61, 4.78, 1.17], [9.61, 7.32, 1.84], [9.61, 7.3, 24.7], [9.61, 4.75, 25.37], [7.69, 6.51, 26.58], [11.54, 9.08, 1.17], [11.54, 11.62, 1.84], [11.54, 11.59, 24.7], [11.54, 9.05, 25.37], [9.61, 10.81, 26.58], [1.92, 1.3, 2.74], [1.92, 3.86, 3.64], [3.84, 2.16, 4.45], [1.92, 0.44, 5.32], [1.92, 3.02, 6.23], [3.84, 1.32, 7.0], [3.85, 3.9, 7.91], [1.92, 2.17, 8.78], [3.84, 0.48, 9.59], [3.84, 3.04, 10.48], [1.92, 1.31, 11.4], [1.92, 3.86, 12.06], [3.84, 2.09, 13.28], [1.93, 3.8, 14.47], [1.93, 1.27, 15.14], [3.85, 2.99, 16.06], [3.85, 0.43, 16.94], [1.93, 2.13, 17.76], [3.84, 3.86, 18.63], [3.84, 1.28, 19.54], [1.92, 2.98, 20.32], [1.92, 0.4, 21.22], [3.85, 2.13, 22.09], [1.92, 3.83, 22.9], [1.92, 1.27, 23.79], [3.84, 5.6, 2.74], [3.84, 8.16, 3.64], [5.77, 6.46, 4.45], [3.84, 4.74, 5.32], [3.84, 7.32, 6.23], [5.77, 5.61, 7.0], [5.77, 8.2, 7.91], [3.85, 6.47, 8.78], [5.77, 4.78, 9.59], [5.77, 7.33, 10.48], [3.85, 5.61, 11.4], [3.85, 8.16, 12.06], [5.76, 6.38, 13.28], [3.84, 8.1, 14.47], [3.84, 5.57, 15.14], [5.76, 7.28, 16.06], [5.77, 4.73, 16.95], [3.84, 6.43, 17.76], [5.77, 8.16, 18.63], [5.77, 5.58, 19.54], [3.85, 7.28, 20.32], [3.84, 4.7, 21.22], [5.77, 6.43, 22.09], [3.84, 8.13, 22.9], [3.84, 5.57, 23.79], [5.77, 9.9, 2.75], [5.77, 12.46, 3.64], [7.69, 10.76, 4.45], [5.77, 9.04, 5.32], [5.77, 11.62, 6.22], [7.69, 9.91, 7.0], [7.69, 12.5, 7.9], [5.77, 10.77, 8.78], [7.69, 9.07, 9.58], [7.69, 11.63, 10.47], [5.75, 9.91, 11.38], [5.77, 12.46, 12.06], [7.69, 10.79, 13.11], [5.76, 12.42, 14.48], [5.73, 9.87, 15.16], [7.69, 11.62, 16.1], [7.69, 9.02, 16.95], [5.77, 10.73, 17.77], [7.69, 12.46, 18.64], [7.69, 9.87, 19.53], [5.77, 11.58, 20.32], [5.77, 9.0, 21.22], [7.69, 10.72, 22.09], [5.77, 12.43, 22.9], [5.77, 9.87, 23.79], [7.69, 5.6, 2.74], [7.69, 8.16, 3.64], [9.61, 6.46, 4.45], [7.69, 4.74, 5.32], [7.69, 7.32, 6.23], [9.61, 5.62, 7.0], [9.61, 8.2, 7.91], [7.69, 6.48, 8.78], [9.61, 4.78, 9.59], [9.61, 7.33, 10.48], [7.69, 5.62, 11.4], [7.69, 8.17, 12.06], [9.62, 6.38, 13.28], [7.69, 8.03, 14.47], [7.69, 5.55, 15.16], [9.62, 7.28, 16.06], [9.62, 4.73, 16.95], [7.69, 6.43, 17.76], [9.62, 8.16, 18.63], [9.61, 5.58, 19.54], [7.69, 7.28, 20.32], [7.69, 4.7, 21.22], [9.61, 6.43, 22.09], [7.69, 8.13, 22.9], [7.69, 5.57, 23.8], [9.61, 9.9, 2.75], [9.61, 12.46, 3.64], [11.54, 10.76, 4.45], [9.61, 9.04, 5.32], [9.61, 11.62, 6.22], [11.54, 9.91, 7.0], [11.53, 12.5, 7.91], [9.61, 10.77, 8.78], [11.54, 9.07, 9.59], [11.54, 11.63, 10.48], [9.62, 9.91, 11.38], [9.61, 12.46, 12.06], [11.54, 10.69, 13.28], [9.62, 12.42, 14.48], [9.65, 9.87, 15.16], [11.53, 11.59, 16.06], [11.53, 9.03, 16.94], [9.61, 10.73, 17.77], [11.54, 12.46, 18.63], [11.54, 9.87, 19.54], [9.61, 11.58, 20.32], [9.61, 9.0, 21.22], [11.54, 10.72, 22.09], [9.61, 12.43, 22.9], [9.61, 9.87, 23.79], [7.7, 9.89, 14.6]]}, "run_times": ["search for forms and paths on the learned potential PET-MAD, 12 runs (108 to 151 atoms): 3 to 276 s each on 8 vCPUs (AMD EPYC, Intel Xeon).", "search for forms and paths on the learned potential PET-MAD (151 atoms): 1,832 s on 16 vCPUs (AMD EPYC).", "r²SCAN relaxations of forms, paths and saddles in the DFT code, 14 runs (150 to 151 atoms): 280 to 3,166 s each on 16 vCPUs (AMD EPYC, Intel Xeon).", "r²SCAN single point, with a search for lower electronic states, in the DFT code, 12 runs (108 to 151 atoms): 322 to 3,894 s each on 16 vCPUs (AMD EPYC, Intel Xeon).", "PBEsol stresses of the perfect crystal, for its lattice, in the DFT code (1 atoms): 5 s on 16 vCPUs (AMD EPYC).", "PBEsol single point, with a search for lower electronic states, in the DFT code, 5 runs (108 to 150 atoms): 21 to 33 s each on one H100.", "RPBE stresses of the perfect crystal, for its lattice, in the DFT code (1 atoms): 5 s on 16 vCPUs (AMD EPYC).", "RPBE single point, with a search for lower electronic states, in the DFT code, 4 runs (108 to 150 atoms): 25 to 35 s each on one H100.", "PBEsol single point, with a search for lower electronic states, in the DFT code, 4 runs (109 to 151 atoms): 153 to 998 s each on 16 vCPUs (AMD EPYC, Intel Xeon, Intel Xeon 6975P-C).", "RPBE single point, with a search for lower electronic states, in the DFT code, 5 runs (109 to 151 atoms): 150 to 2,426 s each on 16 vCPUs (Intel Xeon, Intel Xeon 6975P-C).", "r²SCAN single point, with a search for lower electronic states, in the DFT code, 2 runs (108 to 150 atoms): 49 to 64 s each on one H200.", "r²SCAN relaxations of forms, paths and saddles in the DFT code, 4 runs (108 to 109 atoms): 270 to 556 s each on 8 vCPUs (AMD EPYC, Intel Xeon).", "PBEsol single point, with a search for lower electronic states, in the DFT code (108 atoms): 20 s on one H200.", "RPBE single point, with a search for lower electronic states, in the DFT code (108 atoms): 27 s on one H200."]}